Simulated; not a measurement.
{"reaction": "RhCl(CO)2 + CH3SH → Rh(CH3S)(CO)2 + HCl", "what": "Protolysis in the gas: the CH3S of CH3SH takes the place of Cl on Rh, and that leaves with its H.", "about": "One reaction of two uncharged molecules in the gas. The first is a precursor for atomic layer or chemical vapour deposition, a fragment of one or the product of its earlier exchanges, and the other a co-reactant, etchant, by-product or radical that it may meet. Such reactions run where doses overlap, and are only analogues of those on a surface. The reaction was listed by rule, so the same pair may react faster in another way, and its molecules may never have been made. Each is taken as a monomer, though some, such as BH3 and many of Al's, dimerise. Formulas show which atoms are joined, and no multiple bonds.", "method": {"program": "PySCF 2.15.1, in Gaussian basis sets with density fitting. Elements beyond Kr have scalar-relativistic core potentials, and lighter ones no relativity.", "search": "The learned potential OrbMol-v2 searched each molecule's shapes, conformers and spins. It sought the path from random guesses with the bonds half made, and by drawing the free molecules together, and followed each saddle down on both sides. Isomers of one complex are taken to interconvert freely.", "structures": "The lowest few forms of each molecule and the lowest path's saddles were relaxed in ωB97X-D3(BJ), in def2-TZVP with def2-SVP on C and H. So were that path's intermediates, and the reactants' complex and the deepest one where the potential binds them by over 34 kJ/mol, in one whole spin. That functional also gave the harmonic vibrations (by finite differences), the dipoles, the Mayer bond orders and the Hirshfeld charges, whose free atoms are spherical, spin-restricted Hartree–Fock ones.", "energies": "Single points on those structures in def2-TZVPD, with no counterpoise correction. ωB97M-V is the main method, and each molecule has the spin that is lowest in it. Open shells are unrestricted, and so is a singlet saddle, pair's complex or molecule with a partly filled d shell, where ωB97X-D3(BJ) finds that lower. Those states were tested for stability only in that functional, from which the others start. The d⁰ molecules of Cr, Ru and Os were tested too, unless a doubt says otherwise, but are taken as open shells only where all four functionals prefer that by 8 kJ/mol or more, since exact exchange favours it. Other singlet molecules are restricted and untested. r²SCAN has no exact exchange, and usually puts barriers too low. Spin–orbit coupling is left out, but for the levels of free O, OH and halogen atoms, which are from separate first-order PBE0 runs in our DFT code.", "CCSD(T)": "On restricted Hartree–Fock orbitals with a frozen core, in def2-TZVPP, plus MP2's change on going to def2-QZVPP. It isn't extrapolated to a complete basis. Transition metals' outer s and p shells, and the d shells of Ga to Br and In to I, are correlated in these valence bases with no counterpoise correction, which overbinds their saddles and complexes (by up to 26 kJ/mol, or 39%, in a few tests in MP2).", "thermal_terms": "Ideal gases at 1 bar, of rigid rotors with unscaled harmonic vibrations, each in one conformer. The entropy of modes under about 100 cm⁻¹ is damped by Grimme's formula. All the methods share these terms.", "rates": "Transition-state theory from the free reactants over each saddle, with Eckart's tunnelling. That is in series with their meeting, as hard spheres 5 Å across, and with the products' parting, by detailed balance with such a meeting (or for a single product, with its falling apart at kT/h). They're forward rates, in the limit of high pressure, with any complex in a steady state. An error of 10 kJ/mol changes one eightfold at 300 °C. The shared entropies' error can be tenfold too, and isn't in the spread."}, "known_errors": ["Against measurements on small molecules, ωB97M-V missed three of our five marks. Its reaction enthalpies are off by 7 kJ/mol on average (8%) in 27 cases with no transition metal, which passed, and by 20 (24%) in 14 with one, which missed. Its 16 rates of abstraction are off threefold on average, which passed. Its 12 other rates are off twentyfold, and their changes between like cases by 106%, which missed. The worst are its only two of transition metals: Ti(NMe2)4 with NH3 is ten million times too slow, for no known reason, and Fe(CO)4 with H2, which changes spin, 20,000 times too fast. Its 20 activation energies are off by 7 kJ/mol (42%), which missed. In that order CCSD(T), which lacks that Ti case, is off by 6%, 16%, elevenfold, eightfold and 21%. Four more cases have no calculated rate. Nearly all the rates are of silanes and germanes, and none is of Mo, W, Ru, Rh or Ir, nor of an exchange between centres, a silylation, an addition to an oxo or a transfer of O.", "In 47 random cases with a rate, most of them small, a separate search from other random starts gave one over ten times higher in 1 (2%), by 300,000 times, and over ten times lower in 2.", "DFT refines only the potential's lowest saddle for a stage, unless that fails. "], "molecules": {"RhCl(CO)2": {"spin": "singlet", "reacting_bonds": ["Rh–Cl 2.24 Å, order 0.84"], "charges_e": ["Rh +0.27"], "dipole_D": 3.4, "symmetry_number": 1}, "CH3SH": {"spin": "singlet", "reacting_bonds": ["H–S 1.34 Å, order 0.98"], "dipole_D": 1.59, "symmetry_number": 1}, "Rh(CH3S)(CO)2": {"spin": "singlet", "reacting_bonds": ["Rh–S 2.26 Å, order 0.79"], "charges_e": ["Rh +0.16"], "dipole_D": 2.48, "symmetry_number": 1}, "HCl": {"spin": "singlet", "reacting_bonds": ["H–Cl 1.28 Å, order 0.99"], "dipole_D": 1.26, "symmetry_number": 1}}, "reaction_enthalpy_at_298_K_kJ_mol": {"ωB97M-V": 5.0, "PW6B95-D3(BJ)": 2.6, "PBE0-D3(BJ)": 2.4, "r²SCAN-D4": 1.9, "CCSD(T)": -5.8, "range": "10.8 kJ/mol, of values near zero", "signs": "differ"}, "of_which_zero_point_kJ_mol": -4.9, "reaction_entropy_at_298_K_J_mol_K": -37.1, "ωB97M-V_reaction_free_energy_at_1_bar_kJ_mol": {"100 °C": 19.0, "200 °C": 22.8, "300 °C": 26.4, "400 °C": 30.0}, "paths": [{"whole_spin": "singlet", "tries": 192, "path": "The lowest found. A lower one may exist.", "stages": [{"saddle_between": "the reactants' complex and the products' complex, by descents in DFT", "imaginary_mode_cm-1": "82i", "enthalpy_over_the_free_reactants_at_298_K_kJ_mol": {"ωB97M-V": -17.8, "PW6B95-D3(BJ)": -17.1, "PBE0-D3(BJ)": -23.4, "r²SCAN-D4": -28.1, "CCSD(T)": -27.2, "range": "11.0 kJ/mol, 48% of their mean size", "signs": "agree"}, "of_which_zero_point_kJ_mol": 2.0, "entropy_at_298_K_J_mol_K": -165.3, "parting": ["Rh–Cl 2.49 Å, order 0.37", "H–S 3.96 Å, order 0.00"], "forming": ["Rh–S 2.29 Å, order 0.85", "H–Cl 1.29 Å, order 0.95"], "other_bonds_between_the_two": ["C–S 2.94 Å, order 0.13", "C–S 4.19 Å, order 0.12"], "charge_on_the_first_reactants_atoms_e": 0.11, "structure_Å": "Rh 0.00 0.00 0.00; C -1.19 0.62 -1.25; O -1.93 0.99 -2.03; C 0.47 1.75 0.59; O 0.75 2.80 0.93; Cl 1.54 -1.08 1.63; C -1.48 -2.28 -2.10; H -1.02 -1.78 -2.97; H -2.49 -1.87 -1.94; H -1.58 -3.35 -2.34; S -0.44 -2.16 -0.63; H 1.03 -0.67 2.74"}], "lowest_complexes_found": [{"what": "the reactants' complex", "enthalpy_over_the_free_reactants_at_298_K_kJ_mol": {"ωB97M-V": -131.7, "PW6B95-D3(BJ)": -128.3, "PBE0-D3(BJ)": -134.1, "r²SCAN-D4": -133.6, "range": "5.8 kJ/mol, 4% of their mean size", "signs": "agree"}, "entropy_at_298_K_J_mol_K": -167.8, "parting": ["Rh–Cl 2.33 Å, order 0.70", "H–S 1.35 Å, order 0.94"], "forming": ["Rh–S 2.38 Å, order 0.56", "H–Cl 2.74 Å, order 0.00"], "charge_on_the_first_reactants_atoms_e": -0.25}]}], "rates": {"°C": [100, 200, 300, 400], "log10_rate_constant_cm3_per_molecule_and_s": {"ωB97M-V": [-12.7, -13.0, -13.2, -13.3], "PW6B95-D3(BJ)": [-12.7, -13.1, -13.3, -13.4], "PBE0-D3(BJ)": [-12.1, -12.4, -12.7, -12.9], "r²SCAN-D4": [-11.8, -12.0, -12.3, -12.6], "CCSD(T)": [-11.4, -12.0, -12.4, -12.6], "range": [1.3, 1.1, 1.0, 0.8]}, "ωB97M-V_log10_chance_per_collision": [-3.3, -3.6, -3.9, -4.0], "ωB97M-V_limited_at_300_°C_by": "a saddle", "ωB97M-V_tunnelling_factor_at_the_highest_saddle": [1.0, 1.0, 1.0, 1.0]}, "doubts": ["Some of these results are doubtful; see the notes after them."], "notes_on_the_results": {"doubts": ["Its highest saddle lies below the free reactants in electronic energy, where transition-state theory overstates the rate. No barrier was sought on the way into the complex before it.", "At 100 °C and 1 bar a complex's free energy in ωB97M-V is 69 kJ/mol under both the free reactants' and the products'. So once collisions have cooled it the pair can be held there, and the products may come far more slowly than this rate, which counts only free reactants."]}, "run_times": ["search over shapes, conformers and spins, with the learned potential OrbMol-v2, 4 runs (2 to 10 atoms): 10 to 36 s each on 4 vCPUs (AMD EPYC, Intel Xeon).", "ωB97X-D3(BJ) relaxations and vibrations, and single points in four functionals, in PySCF (6 atoms): 1,873 s on 16 vCPUs (AMD EPYC).", "ωB97X-D3(BJ) relaxations and vibrations, and single points in four functionals, in PySCF, 2 runs (2 to 6 atoms): 8 to 39 s each on 4 vCPUs (AMD EPYC).", "ωB97X-D3(BJ) relaxations and vibrations, and single points in four functionals, in PySCF (10 atoms): 1,157 s on 8 vCPUs (AMD EPYC).", "search for a reaction's path, with the learned potential OrbMol-v2, 2 runs (12 atoms): 219 to 483 s each on 16 vCPUs (AMD EPYC).", "ωB97X-D3(BJ) saddle search and vibrations, and single points in four functionals, in PySCF, 2 runs (12 atoms): 1,945 to 2,432 s each on 8 vCPUs (AMD EPYC, Intel Xeon).", "ωB97X-D3(BJ) relaxation of a complex, its vibrations, and single points in four functionals, in PySCF (12 atoms): 768 s on 8 vCPUs (AMD EPYC).", "CCSD(T) in a triple-zeta basis, and MP2 in that and a quadruple-zeta one, in PySCF, 2 runs (10 to 12 atoms): 1,629 to 2,572 s each on 16 vCPUs (AMD EPYC).", "CCSD(T) in a triple-zeta basis, and MP2 in that and a quadruple-zeta one, in PySCF (6 atoms): 564 s on 8 vCPUs (AMD EPYC).", "CCSD(T) in a triple-zeta basis, and MP2 in that and a quadruple-zeta one, in PySCF, 2 runs (2 to 6 atoms): 4 to 28 s each on 4 vCPUs (AMD EPYC)."]}